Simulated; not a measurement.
{"material": "I4/mcm Ta₂Si(101) on P2₁/c NdS₂(100)", "family": "metals on semiconductors and insulators", "design": {"substrate": "NdS2", "film": "Ta2Si", "fit": 1}, "method": "One abrupt interface between two stoichiometric slabs in vacuum, at 0 K, with the film strained to the substrate. Indices are on the axes of each space group's standard setting. Each crystal was relaxed beforehand in r²SCAN+rVV10 in VASP. The learned potential PET-MAD ranked its faces and endings, and with D3 chose the arrangement, and but for magnetic metals and some other magnets set the film's thinning and inner displacements and each slab's far face, which DFT holds as they are. r²SCAN+rVV10 in our DFT code (PAW, 480 eV, dipole correction) relaxed up to 6 Å on each side of the interface, and the same atoms of each slab alone, for up to three pairs of endings. The values are those of the pair with the highest work of separation less the cost of its two cuts, which is the potential's less what the bare slabs gain in DFT. Band edges are those of the unstrained bulk crystals in HSE06, plus any spin–orbit shift from r²SCAN in VASP, lined up by the atoms' potentials in each slab's middle, and followed to the interface along any field there.", "check_against_measurements": {"summary": "The barriers were compared with published measurements on 249 pairs, whatever face was measured and with a pair's two barriers related by its measured gap, and were 0.45 eV off for electrons and 0.53 for holes (root mean square), with the largest misses on wide gaps. Their differences between two substrates under one metal beat predicting none, though for electrons only narrowly without the gaps of over 5 eV, but those between two metals on one substrate didn't: they were 0.44 eV off against 0.38, though 70% of those measured at 0.2 eV or more had the right sign. The works were compared with those of 62 pairs, mostly from liquid drops on ceramics or glass and then raised by 28% (the median by which the solid metals' calculated surface energies exceed their liquids' measured surface tensions), and were 0.76 J/m² too high on average, most of all on nitrides, SiC and diamond, and their differences were worse than predicting none (1.04 against 0.54 J/m²). The dipole is unchecked. Where two metals' barriers were calculated to differ by 0.65 eV or more, the measured difference was typically a third of that, so a ranking of metals is the calculation's, and may not hold in real contacts. The 25 electron barriers that were calculated at 0.6 eV or less, with 1.5 eV or more for holes, were 0.5 eV too low on average. About a fifth of the library was added after this comparison: most of its magnets, ordered alloys and semimetals, every crystal of over 24 atoms, and those with Pr, Nd or a noble gas. Eleven electron barriers with those metals, seven of them Cr's, were then 0.77 eV off, or 0.43 without Cr on BN, which was 2.2 eV too low. Three more were stopped unfinished.", "properties": {"electron barrier": {"bar": "missed, with an error in a change of substrate of 0.63 eV, against a bar of 0.40 and 1.31 for predicting no change", "least_change_taken_as_resolved": "0.65 eV"}, "hole barrier": {"bar": "missed, with an error in a change of substrate of 0.80 eV, against a bar of 0.40 and 1.71 for predicting no change", "least_change_taken_as_resolved": "0.8 eV"}}, "failed": {"a barrier's change between two metals on one substrate": "an error of 0.44 eV, against a bar of 0.40 and 0.38 for predicting no change", "work of separation": "an error in a change of 1.04 J/m², against a bar of 0.45 and 0.54 for predicting no change"}}, "known_limit": "Against measurements of liquid metals on crystals with a gap, this method's works of separation did worse than predicting no change. They are those of ideal, clean faces, and can be many times the measured ones, above all on diamond, SiC and nitrides.", "warnings": ["The 4f electrons of Nd are held in the core, as for a trivalent atom, by pslibrary's PAW files with an added f projector that was set by agreement with VASP.", "In real NdS₂, 4f levels can lie inside this gap, which may then be narrower, and neither code has them.", "Nothing tests how far the two crystals would react in time, or whether this interface could be grown. Other faces, endings or oxygen contents can give very different values."], "caution": "Some of these results are doubtful; see the notes after them.", "substrate": {"formula": "NdS2", "space_group": "P2_1/c", "lattice_lengths_A": [8.099, 4.035, 8.038], "face": "(100)", "cells_in_the_ending": 1, "outer_planes_before_relaxing": "S₂, Nd₂ at 0.7 Å, S₄ at 3.0 Å", "on_the_relaxed_bare_face": "each element's outermost atom lies at a depth of 0.0 Å for S and 0.8 Å for Nd", "hse06_gap_eV": 1.02, "r2scan_rvv10_gap_without_spin_orbit_coupling_eV": 0.57, "spin_orbit_coupling_included": true, "bare_ionisation_energy_eV": 6.01, "bare_electron_affinity_eV": 4.99}, "film": {"formula": "Ta2Si", "space_group": "I4/mcm", "lattice_lengths_A": [6.152, 6.152, 5.042], "face": "(101)", "cells_in_the_ending": 1, "outer_planes_before_relaxing": "Ta, Si at 0.3 Å, Ta at 0.7 Å, Ta at 1.9 Å", "on_the_relaxed_bare_face": "each element's outermost atom lies at a depth of 0.0 Å for Si and 0.1 Å for Ta", "note": "The lattice lengths are the unstrained crystal's, and the bare levels the strained film's.", "bare_work_function_eV": 4.06}, "fit": "4 cells of Ta₂Si(101) on 3 of NdS₂(100), with [10-1] along [001], in 97.3 Å² and 180 atoms; the film is strained by +1.1% and −1.6% in the plane and +0.4% along its normal", "values": {"electron_barrier_eV": -0.35, "hole_barrier_eV": 1.37, "work_of_separation_J_per_m2": 1.89, "shortest_distance_across_A": 2.42, "interface_dipole_eV": -0.58}, "standard_errors": {"electron_barrier_eV": 0.35, "hole_barrier_eV": 0.35, "interface_dipole_eV": 0.35}, "definitions": {"electron_barrier_eV": "The substrate's conduction edge less the Fermi level.", "hole_barrier_eV": "The Fermi level less the substrate's valence edge.", "work_of_separation_J_per_m2": "The energy to part the interface into two relaxed slabs, with the film still strained.", "shortest_distance_across_A": "The shortest distance between an atom of the substrate and one of the film.", "interface_dipole_eV": "How far joining raises the film's levels against the substrate's, from where a common vacuum level puts them.", "standard_errors": "Rough allowances for tied endings, a field in a slab, charge in r²SCAN's bands or a semimetal's gap on the k-mesh. They aren't statistical, and leave out the method's own error."}, "search": ["the learned potential PET-MAD, with D3's dispersion, relaxed 32 placings, and has a work of separation of 2.09 J/m² for this one", "NdS₂ ends, before relaxing and in one cell of its face, in S₂, Nd₂ at 0.7 Å, S₄ at 3.0 Å", "Ta₂Si ends, before relaxing and in one cell of its face, in Ta, Si at 0.3 Å, Ta at 0.7 Å, Ta at 1.9 Å", "the potential has no spin, and was given La in place of Nd"], "other_endings": [], "bonding": "shortest distance across 2.42 Å (Ta–S, the film's atom first); contacts within 1.17 times their covalent radii and 0.7 Å of both atoms' shortest: Ta–S 10.3 per nm² at 2.42–2.68 Å, Si–Nd 4.1 per nm² at 3.16–3.39 Å", "structure": {"cell_A": [[0.0, 8.038, 0.0], [-12.105, 0.0, 0.0], [0.0, 0.0, 48.0]], "symbols": "S S Nd Nd S S S S Nd Nd S S S S Nd Nd S S S S Nd Nd S S S S Nd Nd S S S S Nd Nd S S S S Nd Nd S S S S Nd Nd S S S S Nd Nd S S S S Nd Nd S S S S Nd Nd S S S S Nd Nd S S S S Nd Nd S S S S Nd Nd S S S S Nd Nd S S S S Nd Nd S S S S Nd Nd S S S S Nd Nd S S Ta Si Ta Ta Si Ta Ta Si Ta Ta Si Ta Ta Si Ta Ta Si Ta Ta Si Ta Ta Si Ta Ta Si Ta Ta Si Ta Ta Si Ta Ta Si Ta Ta Si Ta Ta Si Ta Ta Si Ta Ta Si Ta Ta Si Ta Ta Si Ta Ta Si Ta Ta Si Ta Ta Si Ta Ta Si Ta Ta Si Ta Ta Si Ta", "substrate_atoms": 108, "positions_from_the_learned_potential_A": [[-7.0, 1.01, 6.65], [-7.13, 5.04, 6.66], [-4.87, 2.97, 7.49], [-5.22, 6.99, 7.49], [-6.67, 3.16, 9.73], [-7.45, 7.18, 9.73], [-5.43, 4.87, 9.77], [-4.66, 0.85, 9.77], [-7.22, 5.05, 12.04], [-6.9, 1.04, 12.04], [-5.09, 7.02, 12.78], [-5.0, 3.01, 12.78], [-7.02, 1.0, 14.93], [-7.11, 5.02, 14.93], [-4.89, 2.97, 15.68], [-5.2, 6.99, 15.68], [-6.68, 3.15, 17.89], [-7.44, 7.17, 17.89], [-5.43, 4.88, 17.93], [-4.66, 0.86, 17.93], [-7.22, 5.06, 20.14], [-6.9, 1.04, 20.14], [-5.09, 7.03, 20.88], [-5.0, 3.01, 20.88], [-7.02, 1.01, 23.03], [-7.11, 5.02, 23.03], [-4.89, 2.98, 23.77], [-5.2, 6.99, 23.77], [-6.68, 3.19, 26.01], [-7.49, 7.17, 26.13], [-5.43, 4.93, 26.06], [-4.71, 0.91, 26.1], [-7.25, 5.01, 28.27], [-6.86, 1.15, 28.18], [-5.49, 7.04, 29.4], [-4.91, 3.09, 28.83], [-2.96, 1.01, 6.65], [-3.09, 5.04, 6.66], [-0.83, 2.97, 7.49], [-1.18, 6.99, 7.49], [-2.64, 3.16, 9.73], [-3.42, 7.18, 9.73], [-1.39, 4.87, 9.77], [-0.62, 0.85, 9.77], [-3.18, 5.05, 12.04], [-2.87, 1.04, 12.04], [-1.05, 7.02, 12.78], [-0.96, 3.01, 12.78], [-2.98, 1.0, 14.93], [-3.07, 5.02, 14.93], [-0.85, 2.97, 15.68], [-1.17, 6.99, 15.68], [-2.64, 3.15, 17.89], [-3.41, 7.17, 17.89], [-1.39, 4.88, 17.93], [-0.63, 0.86, 17.93], [-3.18, 5.06, 20.14], [-2.87, 1.04, 20.14], [-1.05, 7.03, 20.88], [-0.96, 3.01, 20.88], [-2.98, 1.01, 23.03], [-3.07, 5.02, 23.03], [-0.85, 2.98, 23.77], [-1.17, 6.99, 23.77], [-2.61, 3.21, 26.12], [-3.45, 7.23, 26.11], [-1.37, 4.93, 26.14], [-0.58, 0.87, 26.1], [-3.27, 5.26, 28.25], [-2.8, 1.18, 28.24], [-1.09, 7.11, 28.89], [-0.64, 2.74, 29.41], [-11.03, 1.01, 6.65], [-11.16, 5.04, 6.66], [-8.9, 2.97, 7.49], [-9.25, 6.99, 7.49], [-10.71, 3.16, 9.73], [-11.49, 7.18, 9.73], [-9.46, 4.87, 9.77], [-8.69, 0.85, 9.77], [-11.26, 5.05, 12.04], [-10.94, 1.04, 12.04], [-9.12, 7.02, 12.78], [-9.03, 3.01, 12.78], [-11.05, 1.0, 14.93], [-11.14, 5.02, 14.93], [-8.92, 2.97, 15.68], [-9.24, 6.99, 15.68], [-10.71, 3.15, 17.89], [-11.48, 7.17, 17.89], [-9.46, 4.88, 17.93], [-8.7, 0.86, 17.93], [-11.26, 5.06, 20.14], [-10.94, 1.04, 20.14], [-9.12, 7.03, 20.88], [-9.03, 3.01, 20.88], [-11.05, 1.01, 23.03], [-11.14, 5.02, 23.03], [-8.92, 2.98, 23.77], [-9.24, 6.99, 23.77], [-10.71, 3.1, 26.11], [-11.47, 7.15, 26.04], [-9.46, 4.85, 26.13], [-8.75, 0.86, 26.13], [-11.33, 5.0, 28.23], [-10.83, 0.89, 28.31], [-9.35, 6.64, 29.43], [-8.96, 2.98, 29.36], [-8.69, 6.1, 41.26], [-9.66, 0.56, 41.35], [-8.77, 3.04, 40.71], [-10.66, 4.66, 39.55], [-9.72, 7.14, 39.18], [-10.68, 1.5, 38.87], [-8.76, 3.07, 37.61], [-9.71, 5.52, 37.26], [-11.78, 3.94, 36.91], [-10.67, 1.49, 35.65], [-9.7, 3.92, 35.32], [-10.64, 6.37, 34.97], [-11.77, 3.92, 33.73], [-9.7, 2.34, 33.37], [-8.78, 4.82, 33.06], [-10.62, 6.32, 31.71], [-9.79, 0.75, 31.46], [-10.77, 3.14, 31.18], [-2.64, 6.1, 41.26], [-3.6, 0.56, 41.35], [-2.72, 3.04, 40.71], [-4.61, 4.66, 39.55], [-3.67, 7.14, 39.18], [-4.62, 1.5, 38.87], [-2.7, 3.07, 37.61], [-3.65, 5.52, 37.26], [-5.73, 3.94, 36.91], [-4.61, 1.5, 35.66], [-3.65, 3.94, 35.3], [-4.61, 6.37, 34.96], [-5.75, 3.95, 33.74], [-3.64, 2.35, 33.38], [-2.7, 4.79, 32.97], [-4.66, 6.39, 31.73], [-3.66, 0.79, 31.37], [-4.8, 3.2, 31.22], [-11.72, 2.08, 41.26], [-0.58, 4.58, 41.35], [-11.79, 7.06, 40.71], [-1.58, 0.64, 39.55], [-0.64, 3.12, 39.18], [-1.6, 5.52, 38.87], [-11.78, 7.09, 37.61], [-0.63, 1.5, 37.26], [-2.7, 7.96, 36.91], [-1.59, 5.51, 35.66], [-0.63, 7.94, 35.32], [-1.58, 2.35, 34.97], [-2.7, 7.96, 33.73], [-0.59, 6.34, 33.39], [-11.82, 0.77, 33.03], [-1.59, 2.35, 31.74], [-0.62, 4.83, 31.44], [-1.63, 7.25, 31.23], [-5.66, 2.08, 41.26], [-6.63, 4.58, 41.35], [-5.74, 7.06, 40.71], [-7.64, 0.64, 39.55], [-6.7, 3.12, 39.18], [-7.65, 5.52, 38.87], [-5.73, 7.09, 37.61], [-6.68, 1.5, 37.26], [-8.75, 7.96, 36.91], [-7.64, 5.53, 35.66], [-6.67, 7.95, 35.3], [-7.64, 2.34, 34.96], [-8.74, 7.95, 33.72], [-6.67, 6.38, 33.37], [-5.73, 0.82, 33.01], [-7.72, 2.35, 31.67], [-6.79, 4.8, 31.42], [-7.61, 7.29, 31.16]], "relaxed_positions_A": [[-7.0, 1.01, 6.65], [-7.13, 5.04, 6.66], [-4.87, 2.97, 7.49], [-5.22, 6.99, 7.49], [-6.67, 3.16, 9.73], [-7.45, 7.18, 9.73], [-5.43, 4.87, 9.77], [-4.66, 0.85, 9.77], [-7.22, 5.05, 12.04], [-6.9, 1.04, 12.04], [-5.09, 7.02, 12.78], [-5.0, 3.01, 12.78], [-7.02, 1.0, 14.93], [-7.11, 5.02, 14.93], [-4.89, 2.97, 15.68], [-5.2, 6.99, 15.68], [-6.68, 3.15, 17.89], [-7.44, 7.17, 17.89], [-5.43, 4.88, 17.93], [-4.66, 0.86, 17.93], [-7.22, 5.06, 20.14], [-6.9, 1.04, 20.14], [-5.09, 7.03, 20.88], [-5.0, 3.01, 20.88], [-7.02, 1.01, 23.03], [-7.11, 5.02, 23.03], [-4.89, 2.98, 23.77], [-5.2, 6.99, 23.77], [-6.71, 3.2, 25.93], [-7.46, 7.18, 26.07], [-5.47, 4.95, 25.99], [-4.67, 0.93, 26.06], [-7.31, 5.0, 28.19], [-6.8, 1.2, 28.17], [-5.59, 7.0, 29.27], [-4.93, 3.14, 28.67], [-2.96, 1.01, 6.65], [-3.09, 5.04, 6.66], [-0.83, 2.97, 7.49], [-1.18, 6.99, 7.49], [-2.64, 3.16, 9.73], [-3.42, 7.18, 9.73], [-1.39, 4.87, 9.77], [-0.62, 0.85, 9.77], [-3.18, 5.05, 12.04], [-2.87, 1.04, 12.04], [-1.05, 7.02, 12.78], [-0.96, 3.01, 12.78], [-2.98, 1.0, 14.93], [-3.07, 5.02, 14.93], [-0.85, 2.97, 15.68], [-1.17, 6.99, 15.68], [-2.64, 3.15, 17.89], [-3.41, 7.17, 17.89], [-1.39, 4.88, 17.93], [-0.63, 0.86, 17.93], [-3.18, 5.06, 20.14], [-2.87, 1.04, 20.14], [-1.05, 7.03, 20.88], [-0.96, 3.01, 20.88], [-2.98, 1.01, 23.03], [-3.07, 5.02, 23.03], [-0.85, 2.98, 23.77], [-1.17, 6.99, 23.77], [-2.63, 3.21, 26.04], [-3.43, 7.25, 26.03], [-1.41, 4.94, 26.1], [-0.54, 0.89, 26.03], [-3.41, 5.38, 28.23], [-2.71, 1.26, 28.24], [-1.1, 7.12, 28.73], [-0.55, 2.69, 29.31], [-11.03, 1.01, 6.65], [-11.16, 5.04, 6.66], [-8.9, 2.97, 7.49], [-9.25, 6.99, 7.49], [-10.71, 3.16, 9.73], [-11.49, 7.18, 9.73], [-9.46, 4.87, 9.77], [-8.69, 0.85, 9.77], [-11.26, 5.05, 12.04], [-10.94, 1.04, 12.04], [-9.12, 7.02, 12.78], [-9.03, 3.01, 12.78], [-11.05, 1.0, 14.93], [-11.14, 5.02, 14.93], [-8.92, 2.97, 15.68], [-9.24, 6.99, 15.68], [-10.71, 3.15, 17.89], [-11.48, 7.17, 17.89], [-9.46, 4.88, 17.93], [-8.7, 0.86, 17.93], [-11.26, 5.06, 20.14], [-10.94, 1.04, 20.14], [-9.12, 7.03, 20.88], [-9.03, 3.01, 20.88], [-11.05, 1.01, 23.03], [-11.14, 5.02, 23.03], [-8.92, 2.98, 23.77], [-9.24, 6.99, 23.77], [-10.73, 3.11, 26.06], [-11.44, 7.17, 25.96], [-9.49, 4.87, 26.09], [-8.72, 0.87, 26.1], [-11.4, 5.0, 28.21], [-10.75, 0.88, 28.26], [-9.42, 6.59, 29.31], [-8.91, 2.93, 29.21], [-8.7, 6.08, 41.17], [-9.67, 0.54, 41.25], [-8.78, 3.02, 40.61], [-10.67, 4.64, 39.45], [-9.73, 7.11, 39.08], [-10.68, 1.48, 38.78], [-8.76, 3.05, 37.52], [-9.71, 5.5, 37.16], [-11.79, 3.92, 36.81], [-10.69, 1.5, 35.53], [-9.7, 3.91, 35.21], [-10.67, 6.34, 34.88], [-11.74, 3.86, 33.6], [-9.7, 2.27, 33.23], [-8.76, 4.72, 32.92], [-10.61, 6.24, 31.6], [-9.77, 0.69, 31.33], [-10.74, 3.06, 31.04], [-2.64, 6.08, 41.17], [-3.61, 0.54, 41.25], [-2.72, 3.02, 40.61], [-4.62, 4.64, 39.45], [-3.68, 7.11, 39.08], [-4.63, 1.48, 38.78], [-2.71, 3.05, 37.52], [-3.66, 5.5, 37.16], [-5.73, 3.92, 36.81], [-4.64, 1.51, 35.53], [-3.65, 3.92, 35.19], [-4.63, 6.33, 34.87], [-5.7, 3.9, 33.6], [-3.63, 2.28, 33.24], [-2.69, 4.72, 32.85], [-4.65, 6.33, 31.57], [-3.65, 0.73, 31.23], [-4.69, 3.2, 31.08], [-11.72, 2.06, 41.17], [-0.59, 4.55, 41.25], [-11.8, 7.04, 40.61], [-1.59, 0.62, 39.45], [-0.65, 3.1, 39.08], [-1.61, 5.5, 38.78], [-11.79, 7.07, 37.52], [-0.63, 1.48, 37.16], [-2.71, 7.94, 36.81], [-1.61, 5.52, 35.54], [-0.63, 7.93, 35.21], [-1.6, 2.32, 34.86], [-2.68, 7.9, 33.59], [-0.59, 6.27, 33.26], [-11.81, 0.68, 32.9], [-1.57, 2.28, 31.62], [-0.61, 4.78, 31.32], [-1.62, 7.19, 31.09], [-5.67, 2.06, 41.17], [-6.64, 4.55, 41.25], [-5.75, 7.04, 40.61], [-7.64, 0.62, 39.45], [-6.7, 3.1, 39.08], [-7.66, 5.5, 38.78], [-5.74, 7.07, 37.52], [-6.69, 1.48, 37.16], [-8.76, 7.94, 36.81], [-7.66, 5.53, 35.52], [-6.66, 7.94, 35.18], [-7.65, 2.31, 34.87], [-8.71, 7.9, 33.59], [-6.66, 6.32, 33.21], [-5.71, 0.75, 32.86], [-7.73, 2.28, 31.53], [-6.75, 4.71, 31.29], [-7.6, 7.23, 31.0]], "largest_force_eV_per_A": 0.041}, "notes_on_the_results": {"warnings": ["The Fermi level has reached r²SCAN's own conduction band, whose carriers hold it back, so the barriers are less sure. The edges are read just behind the relaxed atoms.", "A negative barrier's size isn't reliable, since the edges were corrected after the charge had settled, and the k-mesh misses the band's extremum. It means that there is little or no barrier, and that the other is about the gap."]}, "run_times": ["structure search with the learned potential PET-MAD and D3 (180 atoms): 307 s on 16 vCPUs (AMD EPYC).", "r²SCAN+rVV10 potentials and edges of a bulk crystal in our DFT code (12 atoms): 9 s on 16 vCPUs (AMD EPYC).", "HSE06 band edges of a bulk crystal in our DFT code (12 atoms): 29 s on 16 vCPUs (AMD EPYC).", "r²SCAN+rVV10 relaxation of a slab in our DFT code, 3 runs (72 to 180 atoms): 71 to 603 s each on 16 vCPUs (AMD EPYC).", "r²SCAN+rVV10 single point of a slab in our DFT code (180 atoms): 283 s on 60 vCPUs (Intel Xeon).", "r²SCAN+rVV10 single point of a slab in our DFT code, 2 runs (72 to 108 atoms): 99 to 184 s each on 16 vCPUs (AMD EPYC)."]}